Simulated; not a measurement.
{"material": "I-4 Cu₂ZnGeTe₄(001) on I4/mmm Ba₂SnO₄(001)", "family": "junctions of semiconductors and insulators", "design": {"substrate": "Ba2SnO4", "film": "Cu2ZnGeTe4", "fit": 1}, "method": "One abrupt interface between two stoichiometric slabs in vacuum, at 0 K, with the film strained to the substrate. Indices are on the axes of each space group's standard setting. Each crystal was relaxed beforehand in r²SCAN+rVV10 in VASP. The learned potential PET-MAD ranked its faces and endings, and with D3 chose the arrangement, and but for magnetic metals and some other magnets set the film's thinning and inner displacements and each slab's far face, which DFT holds as they are. r²SCAN+rVV10 in our DFT code (PAW, 480 eV, dipole correction) relaxed up to 6 Å on each side of the interface, and the same atoms of each slab alone, for up to three pairs of endings. The values are those of the pair with the highest work of separation less the cost of its two cuts, which is the potential's less what the bare slabs gain in DFT. Band edges are those of the unstrained bulk crystals in HSE06, plus any spin–orbit shift from r²SCAN in VASP, lined up by the atoms' potentials in each slab's middle, and followed to the interface along any field there.", "check_against_measurements": {"summary": "The valence offsets were compared with published measurements on 103 pairs, whatever face was measured, and the conduction offsets on 40, many of them derived from measured gaps. They were 0.91 and 0.93 eV off (root mean square). Half of the valence offsets were within 0.38 eV, but 19 missed by over 1 eV, and the worst by 3.9 eV. Sorted afterwards, those with a face that is said to be made neutral by a partly filled plane, or with a warning of a field, did no better than predicting no change, and those with a gap of over 6 eV were about 1.2 eV off. The work and the dipole are unchecked. About a fifth of the library was added after this comparison: most of its magnets, ordered alloys and semimetals, every crystal of over 24 atoms, and those with Pr, Nd or a noble gas.", "properties": {"valence offset": {"bar": "missed, with a mean error in a change of 0.92 eV, against a bar of 0.35 and 1.76 for predicting no change", "least_change_taken_as_resolved": "0.95 eV"}, "conduction offset": {"bar": "missed, with a mean error in a change of 0.70 eV, against a bar of 0.35 and 1.42 for predicting no change", "least_change_taken_as_resolved": "0.95 eV"}}}, "warnings": ["Spin–orbit coupling may close or invert Cu₂ZnGeTe₄'s gap, which these edges don't allow for, so they may be out by a few tenths of an eV.", "Nothing tests how far the two crystals would react in time, or whether this interface could be grown. Other faces, endings or oxygen contents can give very different values."], "caution": "Some of these results are doubtful; see the notes after them.", "substrate": {"formula": "Ba2SnO4", "space_group": "I4/mmm", "lattice_lengths_A": [4.144, 4.144, 13.277], "face": "(001)", "cells_in_the_ending": 1, "outer_planes_before_relaxing": "BaO, SnO₂ at 2.1 Å", "on_the_relaxed_bare_face": "each element's outermost atom lies at a depth of 0.0 Å for O, 0.1 Å for Ba and 2.0 Å for Sn", "hse06_gap_eV": 4.42, "r2scan_rvv10_gap_without_spin_orbit_coupling_eV": 3.47, "spin_orbit_coupling_included": true, "bare_ionisation_energy_eV": 4.86, "bare_electron_affinity_eV": 0.44}, "film": {"formula": "Cu2ZnGeTe4", "space_group": "I-4", "lattice_lengths_A": [5.994, 5.994, 11.93], "face": "(001)", "cells_in_the_ending": 2, "outer_planes_before_relaxing": "CuGe, Te₄ at 1.5 Å, Cu₂Zn₂ at 3.0 Å", "on_the_relaxed_bare_face": "each element's outermost atom lies at a depth of 0.0 Å for Ge, 0.3 Å for Te, 1.0 Å for Cu and 1.9 Å for Zn", "note": "The lattice lengths are the unstrained crystal's, and the bare levels the strained film's.", "hse06_gap_eV": 0.39, "r2scan_rvv10_gap_without_spin_orbit_coupling_eV": 0.04, "spin_orbit_coupling_included": true, "bare_ionisation_energy_eV": 5.38, "bare_electron_affinity_eV": 5.0}, "fit": "2 cells of Cu₂ZnGeTe₄(001) on 4 of Ba₂SnO₄(001), with [110] along [010], in 68.7 Å² and 148 atoms; the film is strained by −2.2% and −2.2% in the plane and +2.8% along its normal", "values": {"valence_offset_eV": 2.38, "conduction_offset_eV": -1.65, "work_of_separation_J_per_m2": 0.93, "shortest_distance_across_A": 1.86, "interface_dipole_eV": 2.91, "alignment": "straddling (type I), with the lower conduction edge in Cu₂ZnGeTe₄ and the higher valence edge in Cu₂ZnGeTe₄"}, "standard_errors": {}, "definitions": {"valence_offset_eV": "The film's valence edge less the substrate's.", "conduction_offset_eV": "The film's conduction edge less the substrate's.", "work_of_separation_J_per_m2": "The energy to part the interface into two relaxed slabs, with the film still strained.", "shortest_distance_across_A": "The shortest distance between an atom of the substrate and one of the film.", "interface_dipole_eV": "How far joining raises the film's levels against the substrate's, from where a common vacuum level puts them."}, "search": ["the learned potential PET-MAD, with D3's dispersion, relaxed 32 placings, and has a work of separation of 1.01 J/m² for this one", "Ba₂SnO₄ ends, before relaxing and in one cell of its face, in BaO, SnO₂ at 2.1 Å", "Cu₂ZnGeTe₄(001) is made neutral by a partly filled outer plane, and ends, before relaxing and in 2 cells of its face, in CuGe, Te₄ at 1.5 Å, Cu₂Zn₂ at 3.0 Å"], "other_endings": [], "bonding": "shortest distance across 1.86 Å (Ge–O, the film's atom first); contacts within 1.17 times their covalent radii and 0.7 Å of both atoms' shortest: Ge–O 1.5 per nm² at 1.86 Å, Cu–O 1.5 per nm² at 1.94 Å, Te–Ba 11.6 per nm² at 3.63–3.93 Å", "structure": {"cell_A": [[8.288, 0.0, 0.0], [0.0, 8.288, 0.0], [0.0, 0.0, 56.0]], "symbols": "O Ba Sn O O Ba O O Ba Sn O O Ba O O Ba Sn O O Ba O O Ba Sn O O Ba O O Ba Sn O O Ba O O Ba Sn O O Ba O O Ba Sn O O Ba O O Ba Sn O O Ba O O Ba Sn O O Ba O O Ba Sn O O Ba O O Ba Sn O O Ba O O Ba Sn O O Ba O Cu Ge Te Te Te Te Cu Zn Cu Zn Te Te Te Te Cu Ge Cu Ge Te Te Te Te Cu Zn Cu Zn Te Te Te Te Cu Ge Cu Ge Te Te Te Te Cu Zn Cu Zn Te Te Te Te Cu Ge Cu Ge Te Te Te Te Cu Zn Cu Zn Te Te Te Te Cu Ge", "substrate_atoms": 84, "positions_from_the_learned_potential_A": [[8.28, 0.0, 6.89], [2.07, 2.07, 6.99], [8.28, 0.0, 8.93], [2.07, 0.0, 8.93], [8.29, 2.07, 8.93], [2.07, 2.07, 10.87], [8.29, 0.0, 11.0], [2.07, 2.07, 13.49], [0.0, 0.0, 13.62], [2.07, 2.07, 15.57], [0.0, 2.07, 15.57], [2.07, 0.0, 15.57], [4.14, 4.14, 17.51], [2.07, 2.07, 17.64], [0.0, 8.29, 20.14], [2.08, 2.05, 20.27], [0.0, 8.29, 22.21], [2.06, 8.29, 22.32], [0.01, 2.04, 22.25], [2.13, 2.15, 24.28], [4.17, 4.14, 24.14], [8.28, 4.15, 6.89], [2.07, 6.22, 6.99], [8.28, 4.14, 8.93], [2.07, 4.14, 8.93], [8.29, 6.22, 8.93], [2.07, 6.22, 10.87], [8.29, 4.15, 11.0], [2.07, 6.22, 13.49], [0.0, 4.14, 13.62], [2.07, 6.22, 15.57], [0.0, 6.22, 15.57], [2.07, 4.14, 15.57], [4.14, 8.29, 17.51], [2.07, 6.22, 17.64], [0.03, 4.14, 20.12], [2.08, 6.23, 20.27], [0.03, 4.14, 22.17], [2.08, 4.14, 22.17], [0.01, 6.25, 22.24], [2.12, 6.13, 24.27], [4.1, 0.01, 24.3], [4.14, 0.0, 6.89], [6.22, 2.07, 6.99], [4.14, 0.0, 8.93], [6.21, 0.0, 8.93], [4.14, 2.07, 8.93], [6.21, 2.07, 10.87], [4.14, 0.0, 11.0], [6.22, 2.07, 13.49], [4.14, 0.0, 13.62], [6.22, 2.07, 15.57], [4.14, 2.07, 15.57], [6.22, 0.0, 15.57], [8.29, 4.14, 17.51], [6.22, 2.07, 17.64], [4.16, 8.28, 20.17], [6.22, 2.05, 20.25], [4.16, 8.29, 22.25], [6.24, 8.28, 22.33], [4.16, 2.06, 22.18], [6.19, 2.29, 24.15], [8.26, 4.15, 24.17], [4.14, 4.15, 6.89], [6.22, 6.22, 6.99], [4.14, 4.14, 8.93], [6.21, 4.14, 8.93], [4.14, 6.22, 8.93], [6.21, 6.22, 10.87], [4.14, 4.15, 11.0], [6.22, 6.22, 13.49], [4.14, 4.14, 13.62], [6.22, 6.22, 15.57], [4.14, 6.22, 15.57], [6.22, 4.14, 15.57], [8.29, 8.29, 17.51], [6.22, 6.22, 17.64], [4.12, 4.14, 20.09], [6.22, 6.23, 20.26], [4.13, 4.14, 22.13], [6.22, 4.14, 22.09], [4.15, 6.23, 22.19], [6.19, 5.99, 24.16], [0.07, 8.28, 24.47], [0.12, 3.34, 47.93], [4.06, 2.45, 49.11], [7.04, 8.16, 48.81], [6.17, 4.16, 48.82], [2.17, 4.33, 49.03], [1.58, 0.09, 48.79], [6.41, 6.23, 47.26], [6.46, 1.9, 47.26], [2.28, 2.15, 47.33], [2.23, 6.32, 47.26], [0.31, 2.03, 45.64], [4.33, 2.12, 45.74], [4.36, 6.18, 45.75], [0.11, 6.23, 45.67], [0.17, 8.28, 44.15], [4.31, 8.28, 44.16], [4.32, 4.13, 44.15], [0.17, 4.14, 44.16], [6.34, 4.09, 42.61], [6.43, 0.04, 42.61], [2.2, 8.24, 42.61], [2.29, 4.19, 42.61], [6.39, 2.07, 41.09], [6.39, 6.21, 41.09], [2.25, 6.21, 41.09], [2.24, 2.07, 41.09], [0.22, 6.16, 39.57], [4.27, 6.26, 39.57], [4.36, 2.01, 39.57], [0.13, 2.11, 39.57], [0.17, 4.13, 38.02], [4.31, 4.14, 38.03], [4.32, 8.28, 38.02], [0.17, 8.28, 38.03], [6.34, 8.24, 36.48], [6.43, 4.19, 36.48], [2.2, 4.09, 36.48], [2.29, 0.04, 36.48], [6.39, 6.21, 34.96], [6.39, 2.07, 34.96], [2.25, 2.07, 34.96], [2.24, 6.21, 34.96], [0.22, 2.01, 33.44], [4.27, 2.11, 33.44], [4.36, 6.16, 33.44], [0.13, 6.26, 33.44], [0.17, 8.28, 31.89], [4.31, 8.28, 31.9], [4.32, 4.13, 31.89], [0.17, 4.14, 31.9], [6.33, 4.06, 30.4], [6.44, 0.03, 30.37], [2.19, 8.22, 30.38], [2.29, 4.18, 30.34], [6.38, 2.07, 28.85], [6.37, 6.17, 28.87], [2.3, 6.25, 28.79], [2.28, 2.01, 28.78], [0.19, 6.14, 27.35], [4.32, 6.08, 27.31], [4.39, 2.23, 27.31], [0.12, 2.2, 27.33], [4.94, 0.0, 26.07], [7.5, 0.0, 26.11]], "relaxed_positions_A": [[8.28, 0.0, 6.89], [2.07, 2.07, 6.99], [8.28, 0.0, 8.93], [2.07, 0.0, 8.93], [8.29, 2.07, 8.93], [2.07, 2.07, 10.87], [8.29, 0.0, 11.0], [2.07, 2.07, 13.49], [0.0, 0.0, 13.62], [2.07, 2.07, 15.57], [0.0, 2.07, 15.57], [2.07, 0.0, 15.57], [4.14, 4.14, 17.51], [2.07, 2.07, 17.64], [-0.01, 8.29, 20.15], [2.07, 2.05, 20.27], [-0.0, 8.28, 22.22], [2.05, 8.29, 22.31], [0.0, 2.03, 22.24], [2.13, 2.15, 24.28], [4.17, 4.14, 24.14], [8.28, 4.15, 6.89], [2.07, 6.22, 6.99], [8.28, 4.14, 8.93], [2.07, 4.14, 8.93], [8.29, 6.22, 8.93], [2.07, 6.22, 10.87], [8.29, 4.15, 11.0], [2.07, 6.22, 13.49], [0.0, 4.14, 13.62], [2.07, 6.22, 15.57], [0.0, 6.22, 15.57], [2.07, 4.14, 15.57], [4.14, 8.29, 17.51], [2.07, 6.22, 17.64], [0.03, 4.14, 20.12], [2.07, 6.24, 20.27], [0.02, 4.14, 22.16], [2.07, 4.14, 22.17], [0.01, 6.25, 22.24], [2.12, 6.13, 24.27], [4.08, 0.01, 24.3], [4.14, 0.0, 6.89], [6.22, 2.07, 6.99], [4.14, 0.0, 8.93], [6.21, 0.0, 8.93], [4.14, 2.07, 8.93], [6.21, 2.07, 10.87], [4.14, 0.0, 11.0], [6.22, 2.07, 13.49], [4.14, 0.0, 13.62], [6.22, 2.07, 15.57], [4.14, 2.07, 15.57], [6.22, 0.0, 15.57], [8.29, 4.14, 17.51], [6.22, 2.07, 17.64], [4.15, 8.28, 20.17], [6.22, 2.05, 20.26], [4.15, 8.29, 22.24], [6.23, 8.28, 22.33], [4.15, 2.05, 22.18], [6.2, 2.29, 24.16], [8.25, 4.15, 24.16], [4.14, 4.15, 6.89], [6.22, 6.22, 6.99], [4.14, 4.14, 8.93], [6.21, 4.14, 8.93], [4.14, 6.22, 8.93], [6.21, 6.22, 10.87], [4.14, 4.15, 11.0], [6.22, 6.22, 13.49], [4.14, 4.14, 13.62], [6.22, 6.22, 15.57], [4.14, 6.22, 15.57], [6.22, 4.14, 15.57], [8.29, 8.29, 17.51], [6.22, 6.22, 17.64], [4.12, 4.15, 20.09], [6.22, 6.24, 20.26], [4.13, 4.14, 22.13], [6.22, 4.14, 22.09], [4.15, 6.23, 22.19], [6.2, 5.99, 24.17], [0.05, 8.28, 24.46], [0.11, 3.36, 47.95], [4.06, 2.46, 49.13], [7.03, 8.17, 48.83], [6.16, 4.17, 48.84], [2.16, 4.34, 49.05], [1.58, 0.1, 48.81], [6.4, 6.24, 47.28], [6.45, 1.91, 47.28], [2.28, 2.16, 47.35], [2.22, 6.33, 47.28], [0.3, 2.04, 45.67], [4.32, 2.13, 45.76], [4.35, 6.19, 45.77], [0.1, 6.24, 45.69], [0.16, 8.29, 44.17], [4.31, 8.29, 44.18], [4.31, 4.15, 44.17], [0.16, 4.15, 44.18], [6.33, 4.1, 42.63], [6.42, 0.05, 42.63], [2.19, 8.25, 42.63], [2.28, 4.2, 42.63], [6.38, 2.08, 41.11], [6.38, 6.22, 41.11], [2.24, 6.22, 41.11], [2.24, 2.08, 41.11], [0.21, 6.17, 39.59], [4.27, 6.27, 39.59], [4.35, 2.02, 39.59], [0.12, 2.13, 39.59], [0.16, 4.15, 38.04], [4.31, 4.15, 38.05], [4.31, 8.29, 38.04], [0.16, 8.29, 38.05], [6.33, 8.25, 36.5], [6.42, 4.2, 36.5], [2.19, 4.1, 36.5], [2.28, 0.05, 36.5], [6.38, 6.22, 34.98], [6.38, 2.08, 34.98], [2.24, 2.08, 34.98], [2.24, 6.22, 34.98], [0.21, 2.02, 33.46], [4.27, 2.13, 33.46], [4.35, 6.17, 33.46], [0.12, 6.27, 33.46], [0.16, 8.29, 31.91], [4.31, 8.29, 31.92], [4.31, 4.15, 31.91], [0.16, 4.15, 31.92], [6.32, 4.07, 30.43], [6.45, 0.04, 30.38], [2.17, 8.24, 30.39], [2.29, 4.19, 30.35], [6.38, 2.08, 28.9], [6.39, 6.17, 28.87], [2.33, 6.27, 28.82], [2.29, 2.01, 28.77], [0.21, 6.13, 27.35], [4.33, 6.06, 27.33], [4.42, 2.23, 27.34], [0.11, 2.22, 27.33], [4.92, -0.01, 26.05], [7.53, -0.0, 26.14]], "largest_force_eV_per_A": 0.065}, "notes_on_the_results": {"known_limit": "Our DFT code often warns that a k-mesh, which is shifted off Γ, lacks the crystal's symmetry. For 107 bulk crystals with that warning, the HSE06 gaps were within 0.1 eV of VASP's. Its effect on the slabs is untested. ", "warnings": ["The slab of Cu₂ZnGeTe₄ carries a field, by which its levels are put 0.13 eV higher at the interface than in its middle. The values are less sure for that.", "Cu₂ZnGeTe₄'s bare levels, and so the dipole, are those of its partly filled plane, and may be far from a real surface's. So may the line-up, where the crystals hardly bond.", "The joined cell has next to no gap in r²SCAN, so the offsets depend on how the states there are filled.", "Alone, the slab of Cu₂ZnGeTe₄ has rearranged, moving an atom of Cu by 2.2 Å. Its bare levels are that slab's, and the work is measured against it."]}, "run_times": ["structure search with the learned potential PET-MAD and D3 (148 atoms): 380 s on 16 vCPUs (AMD EPYC).", "r²SCAN+rVV10 potentials and edges of a bulk crystal in our DFT code, 2 runs (7 to 8 atoms): 5 to 10 s each on 16 vCPUs (AMD EPYC).", "HSE06 band edges of a bulk crystal in our DFT code, 2 runs (7 to 8 atoms): 8 to 16 s each on 16 vCPUs (AMD EPYC, Intel Xeon).", "r²SCAN+rVV10 relaxation of a slab in our DFT code, 3 runs (64 to 148 atoms): 43 to 586 s each on 16 vCPUs (AMD EPYC, Intel Xeon).", "r²SCAN+rVV10 single point of a slab in our DFT code, 3 runs (64 to 148 atoms): 39 to 796 s each on 16 vCPUs (AMD EPYC, Intel Xeon)."]}